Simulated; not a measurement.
{"formula": "Mo3Mn3Si2", "space_group": "R32", "property": "orbital make-up of the electronic states", "method": {"name": "r²SCAN, with Löwdin's projections of the states", "program": "our DFT code", "known_error": "In our tests on 61 crystals, our DFT code and VASP agreed within 0.05 eV on a centre and 1 point on a share nine times in ten, but another choice of orbitals often changes a share by 10 to 60% of itself, and typically moves a centre by 0.1 eV, or by 0.3 for an early metal's d and 0.7 for a metal's p."}, "notes": ["Our DFT code projects the states on free atoms' orbitals, made orthogonal by Löwdin's method, and our own script averages over energy, so counts and shares are approximate.", "A shell's centre is the mean energy of the middle 80% of its filled states, over all its element's atoms, and its marks are the means around their 10% and 90% points. Its count includes its share of the bonds, so a formally empty shell has one too.", "Energies are from the Fermi level, and states are counted down to −12 eV, or −17 for Mo 4d and Si 3p. A shell may have gaps between its marks, so its centre is a mean and needn't be a level. Weight in a distant band can pull a mark far out, and the centre too.", "Densities of states are of both spins, and are converged to about 5%, except beside narrow peaks and in dips. Those at the Fermi level are averaged over about 0.1 eV, so beside a steep edge they take in its tail.", "The rest of the states lies in shells that aren't named, such as most elements' outer s, or in no orbital, as between the atoms. Most metals' empty p shells aren't projected on, so their neighbours' counts and shares take in part of that weight.", "The remaining notes are on the crystal's structure and ground state.", "r²SCAN can give a metal moments that are too large, or that the real one lacks, and can choose the wrong order."], "caution": "The crystal's structure or ground state is in some doubt; see the notes after the results.", "structure": {"cell": {"a": 6.698, "c": 8.309}, "sites": [["Mo", "9d", 0.7522, 0, 0], ["Mn", "9e", 0.2509, 0, 0.5], ["Si", "6c", 0, 0, 0.2563]], "relaxed_in": "r²SCAN", "starting_structure": "a guess, made by putting other elements into another crystal's structure, and relaxing or resizing it with learned potentials"}, "values": {"filled_shells": {"Mo 4d": {"electrons_per_atom": 5.4, "centre_eV": -2.89, "lower_mark_eV": -5.7, "upper_mark_eV": -0.7}, "Mn 3d": {"electrons_per_atom": 5.8, "centre_eV": -2.56, "lower_mark_eV": -4.6, "upper_mark_eV": -0.6}, "Si 3p": {"electrons_per_atom": 3.0, "centre_eV": -4.24, "lower_mark_eV": -6.1, "upper_mark_eV": -1.4}}, "states_at_the_fermi_level_per_eV_per_atom": 0.56, "mean_states_per_eV_per_atom_in_ranges_from_the_fermi_level": {"−1.5 to 0 eV": 0.8, "−0.3 to 0 eV": 0.68, "0 to 0.3 eV": 0.55, "0 to 1.5 eV": 0.71}, "shares_at_the_fermi_level_percent": {"Mn 3d": 43, "Mo 4d": 42, "Si 3p": 7, "the rest": 8}, "states_at_the_fermi_level_per_eV_per_atom_of_its_element": {"Mo 4d": 0.62, "Mn 3d": 0.64, "Si 3p": 0.15}}, "ground_state": {"method": "r²SCAN", "program": "our DFT code", "energy_above_hull_meV_per_atom": 140, "magnetic_order": "antiferromagnetic"}, "notes_on_the_results": {"notes": ["Within 1.5 eV of the Fermi level the density of states, per eV and atom and averaged over about 0.1 eV, is highest (0.95) at the lower end of that range. Within 1.5 eV of the Fermi level it is lowest (0.54) at +0.10 eV.", "The remaining notes are on the crystal's structure and ground state.", "In its magnetic order, a distortion strains the crystal by up to 0.7% and shifts atoms by up to 0.03 Å, which is averaged out in the structure that is given."]}, "run_times": {"this_property": ["Our DFT code, r²SCAN single point with density of states (16 atoms, 288 k-points, 1,400-point k-mesh for the density of states, spin-polarised): 2.8 min on 16 vCPUs (AMD EPYC)."]}}